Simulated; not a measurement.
{"subject": "The ideal tensile strength of the Σ5 (310)[001] symmetric tilt boundary of Mo (bcc)", "series": ["Tensile strength of grain boundaries in Mo (bcc): symmetric tilt about [001]", "Tensile strength of grain boundaries in Mo (bcc): the misorientation of the (310) twin, on other planes through [001]", "Tensile strength of the Σ5 (310)[001] symmetric tilt boundary in bcc crystals"], "method": "Plane-wave PAW DFT in VASP 6.6.1 (our patched build, which its runs name), at 0 K, without vibrations or spin–orbit coupling. A periodic bicrystal is stretched along its boundaries' normal, with its width held at the bulk's and no shear strain, and its atoms are relaxed at each step. The strength is the highest normal stress on that path. r²SCAN, PBEsol and RPBE each have a path of their own, on their own lattice and with their own random shaking. The cell is too small for a crack or a dislocation to start locally, so this is an ideal strength, far above a real one. The cell has 26 sites, is 3.2 Å across at its narrowest, and has two equivalent boundaries about 13 Å apart. Their starting form was proposed by a search on potentials, relaxed by DFT in our DFT code, and scaled to VASP's lattice. Strains count from that clean cell's height. The steps are of 3% strain, until the stress has fallen by a fifth, or for three steps after its highest. Two more, of 1.5% and 0.75%, then start from the highest point so far. Each step's start is shaken by 0.02 Å, and relaxed without symmetry, by an optimiser of ours, to 0.008 eV/Å, or until its stress is 30% under the highest. So a stress that is marked as not fully relaxed shows only where we stopped, and might have fallen to nothing. No test for saddles follows, and the highest point usually lies slightly past an instability. The perfect crystal is stretched along the same direction, but unshaken and in its smallest cell, so no slip or longer wave can lower its strength. The datasets are Mo_sv, the cutoff is 450 eV, and the Gaussian smearing is 0.15 eV. The bicrystal's mesh is 10×6×1. Stresses are corrected for the basis's own (Pulay) stress, which was found from the bulk's energies, and is +0.2 GPa in r²SCAN. The k-points that are listed for the lattice's runs are counted before the crystal's symmetry reduced them. The paths have no spin. r²SCAN's highest point is also solved from a start with parallel moments on its transition metals, though a rough first run in PBEsol can remove weak ones.", "known_errors": "In our tests, other shaking and a finer k-mesh changed 15 strengths of six boundaries by a median 2%, but one by over 10% (Cu with Bi), and moved Cu's stresses before the peak by up to 9% of its strength, and Al's by about 5%. Merely rerunning an Ir boundary that rearranges changed its strength by up to 12%. Doubling the cell's narrow side lowered the strength of Mo's Σ5 (310) by 11%, and made the Σ3 (111) of Mo and W give way sooner too, but didn't change that of NiAl's Σ5 (310). A second code, our DFT code, with the unstretched cell's height and shear relaxed, gave seven r²SCAN strengths from 5% lower to 0.5% higher. ", "lab_check": "Ideal strengths of grain boundaries have no lab check, as real ones fail from flaws at far lower stresses.", "the_perfect_crystal": {"strain_percent_and_stress_GPa": {"r²SCAN": [[0.0, -0.1], [3.0, 12.6], [6.0, 22.6], [9.0, 30.6], [12.0, 36.4], [15.0, 39.9], [18.0, 41.1], [21.0, 41.7], [24.0, 42.1], [27.0, 42.4], [27.75, 42.4], [28.5, 42.3], [30.0, 42.2], [33.0, 41.9], [36.0, 41.6]], "PBEsol": [[0.0, -0.2], [3.0, 12.7], [6.0, 22.9], [9.0, 30.7], [12.0, 36.3], [15.0, 39.7], [18.0, 40.9], [21.0, 41.7], [24.0, 42.3], [27.0, 42.6], [30.0, 42.6], [30.75, 42.6], [31.5, 42.5], [33.0, 42.5], [36.0, 42.4], [39.0, 42.4]], "RPBE": [[0.0, -0.2], [3.0, 11.3], [6.0, 20.4], [9.0, 27.4], [12.0, 32.4], [15.0, 35.3], [18.0, 36.3], [21.0, 36.8], [24.0, 37.2], [27.0, 37.4], [27.75, 37.4], [28.5, 37.4], [30.0, 37.3], [33.0, 37.2], [36.0, 37.0]]}, "strength_GPa": {"r²SCAN": 42.4, "PBEsol": 42.6, "RPBE": 37.4}, "r²SCAN_at_the_highest_stress": {"mean_sideways_stress_GPa": 31.3, "shear_stress_on_the_plane_GPa": 3.1}}, "the_boundary": {"strain_percent_and_stress_GPa": {"r²SCAN": [[0.0, -0.2], [3.0, 11.2], [6.0, 20.3], [9.0, 27.1], [12.0, 32.1], [13.5, 33.9], [14.25, 34.6], [15.0, 19.9, "not fully relaxed"]], "PBEsol": [[0.0, -0.4], [3.0, 11.2], [6.0, 20.4], [9.0, 27.4], [12.0, 32.6], [13.5, 34.5], [14.25, 35.2], [15.0, 18.9, "not fully relaxed"]], "RPBE": [[0.0, -0.6], [3.0, 9.7], [6.0, 18.0], [9.0, 24.1], [12.0, 28.6], [13.5, 30.1], [14.25, 18.4, "not fully relaxed"], [15.0, 18.4, "not fully relaxed"]]}, "strength_GPa": {"r²SCAN": 34.6, "PBEsol": 35.2, "RPBE": 30.1}, "r²SCAN_at_the_highest_stress": {"mean_sideways_stress_GPa": 19.1, "shear_stress_on_the_plane_GPa": 0.0}, "r²SCAN_structures": {"most_stretched_bond": {"atoms": "Mo–Mo", "length_A": {"at_0_percent": 2.53, "at_the_highest_stress": 2.97}, "its_nearer_atom_from_a_boundary_A": 1.2}, "roomiest_hole": {"at_0_percent": {"radius_to_the_nearest_nucleus_A": 2.1, "that_atom's_first_distance_from_a_boundary_A": 1}, "at_the_highest_stress": {"radius_to_the_nearest_nucleus_A": 2.2, "that_atom's_first_distance_from_a_boundary_A": 0}, "at_15_percent_not_fully_relaxed": {"radius_to_the_nearest_nucleus_A": 3.0, "that_atom's_first_distance_from_a_boundary_A": 0}}, "largest_sideways_slip_between_neighbours_A": {"at_the_highest_stress": 0.1, "at_15_percent_not_fully_relaxed": 1.1}}}, "result": {"strength_GPa": {"r²SCAN": 34.6, "PBEsol": 35.2, "RPBE": 30.1}, "change_from_the_perfect_crystal_percent": {"r²SCAN": -18.3, "PBEsol": -17.3, "RPBE": -19.5}, "agreement": "The methods span 15% of the highest strength. In r²SCAN, PBEsol and RPBE it's weaker than the perfect crystal."}, "structure": {"about": "The bicrystal at its highest stress, relaxed in r²SCAN, in Cartesian Å. Its boundaries began near 0.5 and 0.0 of its height.", "cell": [[3.155, 0.0, 0.0], [1.578, 4.989, 0.0], [0.0, 0.0, 30.194]], "atoms": ["Mo 1.57 4.65 -0.03", "Mo 1.11 1.60 1.42", "Mo 2.82 3.63 2.60", "Mo 2.86 0.57 3.67", "Mo 1.28 2.55 4.79", "Mo 2.85 4.52 5.90", "Mo 2.85 1.49 7.00", "Mo 1.28 3.47 8.11", "Mo 1.27 0.45 9.20", "Mo 2.86 2.42 10.31", "Mo 4.44 4.39 11.44", "Mo 1.24 1.33 12.51", "Mo 2.68 3.39 13.71", "Mo 3.18 0.34 15.07", "Mo 3.63 3.40 16.52", "Mo 1.92 1.37 17.70", "Mo 1.89 4.42 18.76", "Mo 3.47 2.44 19.89", "Mo 1.89 0.48 21.00", "Mo 1.89 3.50 22.09", "Mo 3.47 1.52 23.21", "Mo 3.47 4.54 24.30", "Mo 1.89 2.58 25.41", "Mo 0.31 0.60 26.54", "Mo 3.51 3.66 27.60", "Mo 2.07 1.60 28.80"]}, "run_times": ["r²SCAN stresses of the perfect crystal, for its lattice, in VASP (1 atoms): 109 s on 16 vCPUs (AMD EPYC).", "PBEsol stresses of the perfect crystal, for its lattice, in VASP (1 atoms): 48 s on 16 vCPUs (AMD EPYC).", "RPBE stresses of the perfect crystal, for its lattice, in VASP (1 atoms): 51 s on 16 vCPUs (AMD EPYC).", "r²SCAN relaxation in VASP, 8 runs (26 atoms): 648 to 2,414 s each on 32 vCPUs (AMD EPYC, Intel Xeon).", "r²SCAN single point from other starting moments in VASP (26 atoms): 944 s on 32 vCPUs (AMD EPYC).", "PBEsol relaxation in VASP, 8 runs (26 atoms): 285 to 1,135 s each on 32 vCPUs (AMD EPYC, Intel Xeon).", "RPBE relaxation in VASP, 8 runs (26 atoms): 390 to 1,339 s each on 32 vCPUs (AMD EPYC).", "r²SCAN relaxation in VASP, 15 runs (1 atoms): 108 to 209 s each on 16 vCPUs (AMD EPYC, Intel Xeon).", "r²SCAN single point from other starting moments in VASP (1 atoms): 222 s on 16 vCPUs (Intel Xeon).", "PBEsol relaxation in VASP, 16 runs (1 atoms): 24 to 53 s each on 16 vCPUs (AMD EPYC, Intel Xeon).", "RPBE relaxation in VASP, 15 runs (1 atoms): 37 to 76 s each on 16 vCPUs (AMD EPYC, Intel Xeon)."]}